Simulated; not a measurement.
{"formula": "RaAg2O4", "space_group": "I4_1/a", "property": "Bader charges", "method": {"name": "r²SCAN, with Bader's analysis of the density", "program": "our DFT code", "known_error": "In our tests on over 100 crystals, our DFT code's and VASP's mean charges of an element differed by 0.01 e in the median, and by about 0.3 e at most, in perchlorates, where our DFT code's match a calculation with all the electrons."}, "notes": ["A Bader charge is not an oxidation state: in a salt it's usually smaller, and in an alloy it also counts how the atoms share the space.", "Our own script averages the atoms' charges, and gives any maximum of the density on a bond between two like atoms of a non-metal or metalloid to those atoms.", "The values leave out spin–orbit coupling.", "The remaining notes are on the crystal's structure and ground state.", "Nearly all the compounds of Ra from which the hull is built are copies of like elements' compounds, so a missing competing phase is likelier than usual.", "In our tests on oxides and fluorides of Cu or Ag that is beyond divalent, the gap in r²SCAN was typically 45 to 65% narrower than HSE06's, which may itself be too wide."], "values": {"mean_charges_e": {"Ag": 1.15, "Ra": 1.67, "O": -0.99}, "mean_basin_volumes_Å3": {"Ag": 15.3, "Ra": 26.7, "O": 13.3}}, "structure": {"origin_choice": 2, "cell": {"a": 6.552, "c": 10.309}, "sites": [["Ag", "8c", 0, 0, 0], ["Ra", "4b", 0, 0.25, 0.625], ["O", "16f", 0.1424, 0.0087, 0.8281]], "relaxed_in": "r²SCAN", "starting_structure": "a guess, made by putting other elements into another crystal's structure, with its cell estimated from like compounds, by learned potentials and a fit to DFT's volumes"}, "ground_state": {"method": "r²SCAN", "program": "our DFT code", "energy_above_hull_meV_per_atom": 0, "magnetic_order": "none"}, "run_times": {"this_property": ["Our DFT code, r²SCAN single point with Bader charges (14 atoms, 200 k-points): 25 s on 4 vCPUs (Intel Xeon)."]}}